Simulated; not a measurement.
{"formula": "Ba5ScTi4O15", "space_group": "Cm", "property": "magnetic ground state among collinear orders", "method": {"name": "r²SCAN", "program": "dft", "known_error": "On oxides and halides that come out as metals without a U in our tests, it told rightly whether a magnet has a net moment or is an antiferromagnet in 25 of 44, and gave moments to 32 of 38 that have no magnetic order. Its competing phases and elements may have used one too. Put on one zero, their energies agreed within 0.13 meV per atom in nine of ten, but about one magnetic run in fifty ended in another state."}, "notes": ["The moments are spins alone, and a site's is that within a sphere whose radius is about 0.4 of its atom's shortest bond.", "A label such as O2 counts that element's sites, in the structure's order.", "Without a U, r²SCAN can turn an insulating oxide or halide with moments into a metal.", "r²SCAN can give a metal moments that are too large, or that the real one lacks, and can choose the wrong order."], "caution": "Some of these results are doubtful; see the notes after them.", "values": {"magnetic_order": "ferromagnetic", "kind_of_order_is_decided_in_this_method": false, "net_moment_μB_per_formula_unit": 0.98, "magnetisation_T": 0.034, "site_moments_μB": {"O2": 0.04, "O3": 0.04, "O5": 0.07, "O6": 0.09, "O7": 0.12, "O8": 0.09, "O9": 0.06, "O10": 0.06}, "spin_polarisation_at_fermi_level_percent": -69, "list_of_orders": [{"order": "parallel spins", "energy_meV_per_magnetic_atom": 0}, {"order": "weak moments", "energy_meV_per_magnetic_atom": 0.7}, {"order": "no moments", "energy_meV_per_magnetic_atom": 2.7}]}, "structure": {"cell": {"a": 28.429, "b": 5.679, "c": 4.127, "beta": 90.08}, "sites": [["Ba", "2a", 0, 0, 0], ["Ba", "2a", 0.1991, 0, 0.9861], ["Ba", "2a", 0.3995, 0, 0.9973], ["Ba", "2a", 0.6, 0, 0.9905], ["Ba", "2a", 0.7991, 0, 0.9869], ["Sc", "2a", 0.8995, 0, 0.4964], ["Ti", "2a", 0.0992, 0, 0.4639], ["Ti", "2a", 0.2998, 0, 0.4665], ["Ti", "2a", 0.4992, 0, 0.5278], ["Ti", "2a", 0.7, 0, 0.4657], ["O", "2a", 0.1003, 0, 0.021], ["O", "2a", 0.297, 0, 0.0204], ["O", "2a", 0.5019, 0, 0.9766], ["O", "2a", 0.6989, 0, 0.024], ["O", "2a", 0.8996, 0, 0.9967], ["O", "4b", 0.0519, 0.247, 0.4976], ["O", "4b", 0.1495, 0.2501, 0.5064], ["O", "4b", 0.2473, 0.253, 0.507], ["O", "4b", 0.3457, 0.2389, 0.5023], ["O", "4b", 0.4534, 0.239, 0.4924]], "relaxed_in": "r²SCAN", "starting_structure": "a guess, made by putting other elements into another crystal's structure, and relaxing or resizing it with learned potentials"}, "ground_state": {"method": "r²SCAN", "program": "dft", "energy_above_hull_meV_per_atom": 19}, "notes_on_the_results": {"notes": ["By their coarse meshes of k-points, the list's energies can be several meV off.", "The polarisation is averaged over about 0.1 eV, and is negative since it favours the minority spin.", "The magnetic order is undecided, since the lowest states are too close to rank with confidence. One of them has a net moment of 0.4 μB per formula unit, and the values are for another.", "This is the lowest state found from nine collinear starts. The list's distances and energies, per magnetic atom, are from rougher runs with fewer k-points, on the structure relaxed from parallel spins. With the two compared states relaxed and with the full k-points, the best other state lies 1.7 meV per magnetic atom higher. The atoms that count as magnetic here are 47% of the O.", "The ground state's Fermi level lies about 0.4 eV below a gap of about 2.5 eV, with 1 hole between them for every 25 atoms. A functional without exact exchange, or a high symmetry, can spread out a carrier that the real crystal traps. The majority spin has a gap of 2.95 eV, with the Fermi level within 0.05 eV of its lower edge."]}}